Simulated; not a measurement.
{"formula": "FrHBr2", "space_group": "C2/c", "property": "Bader charges", "method": {"name": "r²SCAN+rVV10, with Bader's analysis of the density", "program": "our DFT code", "known_error": "In our tests on over 100 crystals, our DFT code's and VASP's mean charges of an element differed by 0.01 e in the median, and by about 0.3 e at most, in perchlorates, where our DFT code's match a calculation with all the electrons."}, "notes": ["A Bader charge is not an oxidation state: in a salt it's usually smaller, and in an alloy it also counts how the atoms share the space.", "Our own script averages the atoms' charges, and gives any maximum of the density on a bond between two like atoms of a non-metal or metalloid to those atoms.", "The values leave out spin–orbit coupling.", "The remaining notes are on the crystal's structure and ground state.", "Nearly all the compounds of Fr from which the hull is built are copies of like elements' compounds, so a missing competing phase is likelier than usual.", "The gap of a halide in r²SCAN+rVV10 is typically 25 to 35% too narrow, by our tests."], "values": {"mean_charges_e": {"Fr": 0.87, "H": 0.27, "Br": -0.57}, "mean_basin_volumes_Å3": {"Fr": 44.3, "H": 3.8, "Br": 43.8}}, "structure": {"cell": {"a": 11.78, "b": 5.929, "c": 10.434, "beta": 120.33}, "sites": [["Fr", "4c", 0.25, 0.25, 0], ["H", "4a", 0, 0, 0], ["Br", "8f", 0.1033, 0.2192, 0.5922]], "relaxed_in": "r²SCAN+rVV10", "starting_structure": "a guess, made by putting other elements into another crystal's structure, with its cell estimated from like compounds, by learned potentials and a fit to DFT's volumes"}, "ground_state": {"method": "r²SCAN+rVV10", "program": "our DFT code", "energy_above_hull_meV_per_atom": 16, "magnetic_order": "none"}, "notes_on_the_results": {"notes": ["The basins leave out 14% of the cell, where the density is under 0.001 electrons per bohr³."]}, "run_times": {"this_property": ["Our DFT code, r²SCAN+rVV10 single point with Bader charges (8 atoms, 144 k-points): 48 s on 4 vCPUs (Intel Xeon)."]}}